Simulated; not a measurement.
{"film": "amorphous In–Ga–Zn oxide (In:Ga:Zn = 1:2:1)", "defect": "one F in place of an O", "series": "F atoms in place of O in amorphous In–Ga–Zn oxide (In:Ga:Zn = 1:2:1), from site to site", "method": "Plane-wave PAW DFT in our DFT code, at the one k-point (¼, ¼, ¼) and at the film's own fixed lattice. r²SCAN found the structures, with the middle of a smooth cutoff at 330 eV in the searches and then at 540 eV. HSE06, DD-PBE0 and HISS are single points at those structures, at 510 eV. DD-PBE0 has 1/ε∞ = 0.287 of exact exchange, by the film's calculated ε∞, and HISS is a double range-separated hybrid. An even number of electrons was relaxed without spin, and then tested for a lower magnetic state in r²SCAN, but not in the hybrids. \"HSE06, relaxed\" is no single point, but has each structure converged again in HSE06. At each charge DFT relaxed starting structures about the site. Where a first round of those gave a form of the wanted sort, with an even number of electrons, a learned potential proposed more. The lowest form of that sort was taken, which needn't be the lowest in the cell. Where hops were searched, it then settled, step by step, into any lower minimum that it reaches with its charge kept, either over less than 0.2 eV or, if that minimum is no hop away, by a way no higher than its lowest hop. The film wasn't annealed about it. At +1 it's the ion F⁻ at the chosen O's site, or within 2.5 Å of it. At −1, r²SCAN searched for a form that traps two further electrons on metals, of which one lies within 4.2 Å of that site or of the ion. Where there is none, or the level (+1/−1) lies over the conduction edge, it's a shallow donor as far as this search shows, and any such trap is at most metastable. Its starts had the ion at or beside its site, so that form and level are for an ion that has had no time to diffuse away. Parting into a neutral vacancy and a distant ion is often lower, and is estimated apart, where both were calculated. That adds the vacancy's formation energy to that of the added ion that is its cell's lowest in r²SCAN, with no interaction or barrier. Charge 0 wasn't searched, since all three traps of one electron that we tested gave it to the band in a larger cell. A hop moves the defect by over 1.5 Å, or changes which anions are bonded to each other. It keeps its charge all the way, and in r²SCAN has a barrier back of at least 0.15 eV. Ways on which the charge leaves for a band weren't aimed at, and don't count. A move of under 2.5 Å counts only if the ion both loses a metal and gains one. Changing places with an O was hardly searched. A hop may only cross the void that it's in, and leaving that can take several times as much, so the lowest doesn't show how mobile it is. Its hops were aimed at places between the film's atoms. Most leave its own site vacant, though an O may move in. Those by way of a second vacancy, which may be far lower, weren't searched. A hop's barrier is r²SCAN's highest saddle over the start, with no zero-point energy or correction for images. Where it has several, those within 0.1 eV of that one were tested too, and some lower ones, as where its prefactor is large. Its rate adds the waiting time over any of them that lengthens the wait by a quarter or more in some method. An untested one may still be the slowest. A rate is along that one way, and counts no time in any minimum but the start. A hop's end may fall further. A single hop may be undone, so these aren't the activation energies of diffusion. Climbing-image nudged elastic bands (NEBs) ran towards the likeliest neighbouring minima. A saddle was sought at each hump, and any that converged was relaxed down both sides, until saddles, or NEBs with no hump, joined the two ends, or a few rounds had run. The lowest hops found are given, with each sort of end in turn. Rates are from harmonic transition-state theory with quantum modes and no thermal expansion, times Skodje and Truhlar's tunnelling factor for a parabolic barrier. A prefactor is one saddle's rate divided by exp(−barrier/kT), so it includes the zero-point energy, which the barrier leaves out. Every method's rate has r²SCAN's prefactor, in which any other mode within 15 cm⁻¹ of zero counts as 15. The modes are the whole cell's, at the lower cutoff. Structures and charges are r²SCAN's. A way that was still unjoined after a few rounds of NEBs was dropped, unless those put it under every joined hop, in which case more were run. In, Ga and Zn count as bonded to O, F or N within 2.65, 2.35 and 2.5 Å, and to Cl within 0.35 more. Two anions are bonded within 2.1 Å, or 2.3 with Cl. A metal's count of O leaves out an added O₂. Its bond to O is broken or made if it passes that length by 0.15 Å on both sides.", "film's_making": "The film is modelled by 8 cubic, periodic and stoichiometric cells of 171 atoms, with no surface and no hydrogen of their own. A learned potential cooled each from a melt, at 10 K/ps from 1,900 to 700 K, at no pressure. r²SCAN relaxed the cells to zero pressure, though a cube keeps a shear stress of about 1 GPa, and aged them: it put a vacancy (neutral, and +2) or a proton at each O, or a hydride beside each metal atom, relaxed, undid that and relaxed again, and kept any form that was over 0.04 eV lower with no O–O or metal–metal bond. A wider search can still find lower ones. A sputtered or ALD film isn't made so, and its structure may differ.", "known_errors": "At 14 sites of seven such defects in two compositions, r²SCAN's search was repeated with about twice the starts and paths. Two, of F and Cl in an O's place, found lower starts and hadn't ended. Of the others' 14 lowest barriers, eight stayed within 0.05 eV, and six fell, by 3 to 23%, so a lower hop is often missed. Converged again in cells four times as large, in r²SCAN at the lower cutoff, 13 barriers moved by 0.06 eV (root mean square; 4% of their mean), and one of them by about 20%. Another, which moves 26 atoms, didn't converge there. At the same structures, 94 r²SCAN barriers, none of them O₂'s, differed in VASP by 0.05 eV (root mean square; 4% of their mean), and the oxide ion's by 9%. Against the RPA at the same structures, 131 barriers of F, Cl, N₂ and the oxide ion differed by 8% in r²SCAN, 4% in HSE06, 5% in DD-PBE0 and 14% in HISS (root mean squares, over their mean of 1.3 eV). These defects' prefactors weren't tested, and nor was the harmonic approximation.", "lab_check": "We know of no measured barrier or rate that is surely this defect's, so these values are unchecked.", "cell": {"atoms": "In18 Ga36 Zn18 O99", "side_Å": 12.81, "film's_density_g/cm³": 5.66}, "site": "cell 7, site 159 (Ga2Zn), an O that was chosen at random, apart from its cell's others", "charges": [{"charge": "+1", "start": {"it_is": "a fluoride ion", "its_anions": [{"atom": "F", "its_metals_(and_how_many_O_each_has)": "Ga at 1.87 Å (4 O), Ga at 2.27 Å (4 O)", "Bader_charge_e": -0.79}]}, "search": "18 relaxations at neighbouring places, 13 NEBs and 9 saddles, some of which may be the same", "hops": [{"hop": "F moves to another place", "its_move_Å": 4.09, "its_metals": {"kept": "none", "lost": "Ga2", "gained": "InGa"}, "from_its_site_at_the_start_and_the_end_Å": [0.2, 4.0], "an_O_ends_within_1_Å_of_where_it_was": false, "saddles_on_the_way": 1, "film's_change": {"furthest_move": "F by 4.09 Å", "move_over_0.5_Å": "1 F and 1 Ga", "bonds_broken": "1 Ga–O and 1 Zn–O", "bonds_made": "1 Ga–O"}, "saddle": {"its_unstable_mode_moves_most": "F", "its_anions": [{"atom": "F", "its_metals_(and_how_many_O_each_has)": "In at 2.18 Å (5 O)", "Bader_charge_e": -0.82}], "atoms_within_3.5_Å_of_the_moving_F_xyz": "F 0.00 0.00 0.00; In 1.00 -0.31 -1.91; O 2.02 -1.57 -0.62; Zn -1.77 -1.90 0.49; O -1.14 2.37 0.34; O -0.16 -2.00 1.80; Ga 0.34 2.56 -0.78; O 0.02 1.48 -2.30; Ga 0.46 -0.50 2.68; Ga 1.10 -2.80 0.38; O 2.49 1.28 -1.23; In 3.08 -0.02 0.43; O -0.82 0.78 2.91; O -0.44 -1.62 -2.67; O 2.23 -0.27 2.31; O -2.97 -0.56 1.22; O -0.64 -3.27 -0.40; Zn -0.68 2.55 2.20", "imaginary_wavenumber_cm⁻¹": 134}, "end": {"it_is": "a fluoride ion", "its_anions": [{"atom": "F", "its_metals_(and_how_many_O_each_has)": "Ga at 2.04 Å (4 O), In at 2.28 Å (5 O)", "Bader_charge_e": -0.81}]}, "end_over_the_start_eV": {"r²SCAN": 1.36, "HSE06": 1.37, "DD-PBE0": 1.36, "HISS": 1.41, "HSE06, relaxed": 1.37}, "barrier_eV": {"r²SCAN": 1.93, "HSE06": 1.96, "DD-PBE0": 1.99, "HISS": 2.1, "HSE06, relaxed": 1.96}, "barrier's_range_across_methods": {"eV": 0.17, "percent_of_their_mean": 9}, "zero-point_change_eV": -0.03, "rates": {"100 °C": {"prefactor_THz": 56.0, "log10_of_the_rate_per_second": {"r²SCAN": -12.4, "HSE06": -12.7, "DD-PBE0": -13.1, "HISS": -14.7, "HSE06, relaxed": -12.7}, "range_in_decades": 2.3}, "250 °C": {"prefactor_THz": 52.0, "log10_of_the_rate_per_second": {"r²SCAN": -4.9, "HSE06": -5.2, "DD-PBE0": -5.4, "HISS": -6.6, "HSE06, relaxed": -5.2}, "range_in_decades": 1.7}, "400 °C": {"prefactor_THz": 50.0, "log10_of_the_rate_per_second": {"r²SCAN": -0.8, "HSE06": -1.0, "DD-PBE0": -1.2, "HISS": -2.1, "HSE06, relaxed": -1.0}, "range_in_decades": 1.3}}}], "barriers_of_the_other_hops_that_were_found,_in_r²SCAN_at_the_lower_cutoff_eV": [2.81, 2.81]}], "note_on_the_runs": "A run of rough relaxations has up to four, with the time of all and the steps of the longest.", "run_times": ["rough r²SCAN relaxations of a search, in our DFT code, 5 runs (171 atoms): 354 to 2,112 s each on 4 vCPUs (AMD EPYC 9755, Intel Xeon).", "rough r²SCAN bands, with their saddles and descents, in our DFT code, 13 runs (171 atoms): 212 to 2,956 s each on 4 vCPUs (AMD EPYC, AMD EPYC 9755, Intel Xeon).", "r²SCAN saddle search and single point, in our DFT code (171 atoms): 402 s on 8 vCPUs (AMD EPYC 9755).", "single points in HSE06, DD-PBE0, HISS, with the search for lower states, in our DFT code, 2 runs (171 atoms): 956 to 1,242 s each on 16 vCPUs (AMD EPYC, Intel Xeon).", "HSE06 saddle search and single point, in our DFT code (171 atoms): 782 s on 16 vCPUs (AMD EPYC).", "r²SCAN relaxation and single point, in our DFT code (171 atoms): 240 s on 8 vCPUs (AMD EPYC 9755).", "HSE06 relaxation and single point, in our DFT code (171 atoms): 534 s on 16 vCPUs (AMD EPYC).", "the whole cell's rough r²SCAN force constants, by finite differences, in our DFT code, 2 runs (171 atoms): 204 to 225 s each on one H100."]}